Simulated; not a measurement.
{"reaction": "PtF6 + Zn(C2H5)2 → Pt(C2H5)F5 + Zn(C2H5)F", "what": "Exchange of ligands in the gas: F on Pt changes places with C2H5 on the Zn of Zn(C2H5)2.", "about": "One reaction of two uncharged molecules in the gas. The first is a precursor for atomic layer or chemical vapour deposition, a fragment of one or the product of its earlier exchanges, and the other a co-reactant, etchant, by-product or radical that it may meet. Such reactions run where doses overlap, and are only analogues of those on a surface. The reaction was listed by rule, so the same pair may react faster in another way, and its molecules may never have been made. Each is taken as a monomer, though some, such as BH3 and many of Al's, dimerise. Formulas show which atoms are joined, and no multiple bonds.", "method": {"program": "PySCF 2.15.1, in Gaussian basis sets with density fitting. Elements beyond Kr have scalar-relativistic core potentials, and lighter ones no relativity.", "search": "The learned potential OrbMol-v2 searched each molecule's shapes, conformers and spins. It sought the path from random guesses with the bonds half made, and by drawing the free molecules together, and followed each saddle down on both sides. Isomers of one complex are taken to interconvert freely.", "structures": "The lowest few forms of each molecule and the lowest path's saddles were relaxed in ωB97X-D3(BJ), in def2-TZVP with def2-SVP on C and H. So were that path's intermediates, and the reactants' complex and the deepest one where the potential binds them by over 34 kJ/mol, in one whole spin. That functional also gave the harmonic vibrations (by finite differences), the dipoles, the Mayer bond orders and the Hirshfeld charges, whose free atoms are spherical, spin-restricted Hartree–Fock ones."}, "no_result": "Pt(C2H5)F5 has no result, as its calculation gave no sound minimum. So no path was sought.", "run_times": ["search over shapes, conformers and spins, with the learned potential OrbMol-v2, 4 runs (7 to 15 atoms): 17 to 100 s each on 4 vCPUs (AMD EPYC, Intel Xeon).", "ωB97X-D3(BJ) relaxations and vibrations, and single points in four functionals, in PySCF (7 atoms): 4,288 s on 16 vCPUs (AMD EPYC).", "ωB97X-D3(BJ) relaxations and vibrations, and single points in four functionals, in PySCF, 2 runs (13 to 15 atoms): 303 to 4,026 s each on 8 vCPUs (AMD EPYC).", "ωB97X-D3(BJ) relaxations and vibrations, and single points in four functionals, in PySCF (9 atoms): 162 s on 4 vCPUs (AMD EPYC)."]}